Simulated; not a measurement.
{"title": "Ordered monolayers of R–SH (R = 1H,1H,2H,2H-perfluorodecyl) on bare Rh(111)", "method": "Plane-wave PAW DFT in VASP 6.6.1, at 0 K with no vibrations. rev-vdW-DF2 relaxed the structures, and r²SCAN+rVV10, optB88-vdW and BEEF-vdW are single points on those. The three vdW-DFs use VASP's recommended PAW datasets at 500 eV, and r²SCAN+rVV10 harder ones at 600 eV. The single points have real-space projectors, a dipole correction and on a metal a finer mesh of k-points than the relaxations. Smearing is Gaussian, of 0.15 eV on a metal and otherwise 0.03, and energies are extrapolated to none. At each density, rigid molecules with extended chains were packed from random starts, the learned potential PET-MAD-S with D3 relaxed and varied the best of those, and DFT relaxed the lowest few. The free molecule is the lowest of up to four conformers, with its chain extended.", "known_errors": "This kind of calculation missed our marks against measured monolayers, each of which was compared at its measured density, or else at the one with the lowest energy per molecule. For 33 layers the change of work function was off by 0.5 to 0.6 eV (69 to 87%, by the functional), mostly too negative, which is about as poor as guessing one value. Only 8 of those were measured from a clean face, and there rev-vdW-DF2 was off by 0.4 eV (56%). The tilts of 22 were off by 23° (109%), mostly too large. The thicknesses of 13 were off by 18%, and the densities of 18 by 19%, both mostly too small. The energies are unchecked. A second, harder search of 55 random layers found a packing over 0.1 eV lower for 3 of them, by up to 0.3 eV (16%). It moved their changes of work function, which depend strongly on the packing, by about 0.14 eV (12%) on average, and by up to 1.6 eV. Finer k-points moved 16 layers' energies by at most 0.02 eV (0.3% on average). The layer is a perfect crystal with at most three molecules in its cell, on a flat face. So small a cell can space the heads unevenly, which overstates a layer's crowding. A real layer has disordered chains, domains and pinholes, and may rebuild the face, as thiolates do on Cu, Ag and Au by binding adatoms. The search started from the stated form of the head, with acidic protons free to move, so another form may be lower. No barrier to forming the layer, or to its falling apart, was calculated. The energies leave out the entropy that a gas loses on binding, and any solvent, so they don't by themselves say which density forms. ", "face": {"name": "bare Rh(111)", "made": "The slab was cut from the bulk crystal, with 4 atomic layers. The lowest 2 are held at the bulk's places. It keeps the lattice constants of r²SCAN+rVV10, and was relaxed again in each layer's own cell.", "caveat": "In r²SCAN+rVV10 this slab is slightly lower with weak magnetic moments, which are probably an artefact of the functional."}, "molecule": {"formula": "C₁₀H₅F₁₇S", "smiles": "SCCC(F)(F)C(F)(F)C(F)(F)C(F)(F)C(F)(F)C(F)(F)C(F)(F)C(F)(F)F", "R": "1H,1H,2H,2H-perfluorodecyl"}, "equation": "R–SH → RS* + ½ H₂", "notation": "* marks what is on the face, and a negative energy is downhill from the clean face and the gas. A tilt is from the face's normal, and the thickness runs from the clean face's highest atom to each molecule's highest, both other than H, and is averaged over the cell's molecules. The change of work function is that of the vacuum level over the face, against that under the slab.", "layers": [{"molecules_per_nm²": 3.22, "area_per_molecule_Å²": 31.1, "molecules_in_the_cell": 2, "k_points": "4×8", "energy_of_the_equation_per_molecule_eV": {"rev-vdW-DF2": -2.65, "r²SCAN+rVV10": -3.02, "optB88-vdW": -3.07, "BEEF-vdW": -2.43}, "energy_per_area_in_rev-vdW-DF2_eV_per_nm²": -8.5, "change_of_work_function_eV": {"rev-vdW-DF2": -0.12, "r²SCAN+rVV10": -0.06, "optB88-vdW": -0.08, "BEEF-vdW": 0.06}, "work_function_of_the_clean_slab_eV": {"rev-vdW-DF2": 5.45, "r²SCAN+rVV10": 5.24, "optB88-vdW": 5.46, "BEEF-vdW": 5.36}, "tilt_of_each_tail_degrees": [38, 36], "thickness_Å": 13.1, "gauche_bonds_within_the_cell's_tails": 0, "each_molecule's_bonds_to_the_face_Å": ["S–Rh 2.29, S–Rh 2.30, S–Rh 2.98", "S–Rh 2.28, S–Rh 2.30, S–Rh 2.80"], "packings_relaxed_with_the_potential": 80, "DFT's_other_packings_above_it_eV_per_molecule": [0.14]}, {"molecules_per_nm²": 2.68, "area_per_molecule_Å²": 37.3, "molecules_in_the_cell": 1, "k_points": "6×8", "energy_of_the_equation_per_molecule_eV": {"rev-vdW-DF2": -2.65, "r²SCAN+rVV10": -3.01, "optB88-vdW": -3.06, "BEEF-vdW": -2.43}, "energy_per_area_in_rev-vdW-DF2_eV_per_nm²": -7.1, "change_of_work_function_eV": {"rev-vdW-DF2": -0.23, "r²SCAN+rVV10": -0.18, "optB88-vdW": -0.19, "BEEF-vdW": -0.08}, "work_function_of_the_clean_slab_eV": {"rev-vdW-DF2": 5.45, "r²SCAN+rVV10": 5.24, "optB88-vdW": 5.46, "BEEF-vdW": 5.36}, "tilt_of_each_tail_degrees": [49], "thickness_Å": 11.3, "gauche_bonds_within_the_cell's_tails": 0, "each_molecule's_bonds_to_the_face_Å": ["S–Rh 2.29, S–Rh 2.29, S–Rh 2.95"], "packings_relaxed_with_the_potential": 56, "DFT's_other_packings_above_it_eV_per_molecule": [0.17, 0.19]}, {"molecules_per_nm²": 2.3, "area_per_molecule_Å²": 43.5, "molecules_in_the_cell": 1, "k_points": "7×7", "energy_of_the_equation_per_molecule_eV": {"rev-vdW-DF2": -2.57, "r²SCAN+rVV10": -2.98, "optB88-vdW": -2.96, "BEEF-vdW": -2.23}, "energy_per_area_in_rev-vdW-DF2_eV_per_nm²": -5.9, "change_of_work_function_eV": {"rev-vdW-DF2": -0.24, "r²SCAN+rVV10": -0.19, "optB88-vdW": -0.22, "BEEF-vdW": -0.09}, "work_function_of_the_clean_slab_eV": {"rev-vdW-DF2": 5.46, "r²SCAN+rVV10": 5.24, "optB88-vdW": 5.47, "BEEF-vdW": 5.36}, "tilt_of_each_tail_degrees": [57], "thickness_Å": 10.1, "gauche_bonds_within_the_cell's_tails": 0, "each_molecule's_bonds_to_the_face_Å": ["S–Rh 2.28, S–Rh 2.29, S–Rh 2.88"], "packings_relaxed_with_the_potential": 54, "DFT's_other_packings_above_it_eV_per_molecule": [0.06, 0.08]}], "between_the_densities": {"molecules_per_nm²_with_the_lowest_energy_per_molecule": {"rev-vdW-DF2": 2.68, "r²SCAN+rVV10": 3.22, "optB88-vdW": 3.22, "BEEF-vdW": 3.22}, "one_density_is_within_0.05_eV_of_the_lowest_in_every_method": true, "energy_of_each_added_molecule_eV": {"from 2.30 to 2.68 per nm²": {"rev-vdW-DF2": -3.2, "r²SCAN+rVV10": -3.1, "optB88-vdW": -3.6, "BEEF-vdW": -3.6}, "from 2.68 to 3.22 per nm²": {"rev-vdW-DF2": -2.6, "r²SCAN+rVV10": -3.1, "optB88-vdW": -3.1, "BEEF-vdW": -2.4}}, "note": "An added molecule's energy is a small difference between two layers, which magnifies their errors several times."}, "structure_of_one_layer": {"molecules_per_nm²": 3.22, "cell_Å": [[-9.375, 6.959, 0.0], [-2.679, -4.639, 0.0], [0.0, 0.0, 42.0]], "atoms_Å": ["Rh -8.04 1.55 1.00 held", "Rh -6.70 0.77 3.19 held", "Rh -5.36 -0.01 5.37", "Rh -4.01 -0.75 7.53", "Rh -10.71 1.55 1.00 held", "Rh -9.37 0.77 3.19 held", "Rh -8.03 -0.01 5.36", "Rh -6.70 -0.78 7.62", "Rh -6.70 3.87 1.00 held", "Rh -5.36 3.09 3.19 held", "Rh -4.02 2.31 5.39", "Rh -2.68 1.54 7.63", "Rh -9.37 3.87 1.00 held", "Rh -8.04 3.09 3.19 held", "Rh -6.70 2.32 5.36", "Rh -5.33 1.55 7.51", "Rh -2.68 -3.09 1.00 held", "Rh -10.71 3.09 3.19 held", "Rh -9.37 2.31 5.37", "Rh -8.05 1.55 7.61", "Rh -2.68 1.55 1.00 held", "Rh -1.34 0.77 3.19 held", "Rh 0.00 0.01 5.35", "Rh -10.72 1.53 7.51", "Rh -1.34 -0.77 1.00 held", "Rh -9.37 5.41 3.19 held", "Rh -8.03 4.63 5.35", "Rh -6.73 3.86 7.54", "Rh -4.02 -0.77 1.00 held", "Rh -2.68 -1.55 3.19 held", "Rh -1.34 -2.32 5.37", "Rh -9.37 3.85 7.52", "Rh -6.70 -0.77 1.00 held", "Rh -5.36 -1.55 3.19 held", "Rh -4.02 -2.32 5.36", "Rh -2.66 -3.09 7.60", "Rh -5.36 1.55 1.00 held", "Rh -4.02 0.77 3.19 held", "Rh -2.68 0.00 5.36", "Rh -1.32 -0.81 7.50", "S -1.30 1.62 9.47", "C -1.09 0.05 10.43", "C 0.27 0.10 11.11", "C 0.55 -1.14 11.95", "F 1.02 -2.18 11.16", "F -0.60 -1.60 12.55", "C 1.59 -0.84 13.08", "F 1.02 0.11 13.88", "F 2.70 -0.29 12.49", "C 2.06 -2.05 13.95", "F 0.97 -2.76 14.36", "F 2.83 -2.85 13.15", "C 2.89 -1.66 15.23", "F 2.20 -0.74 15.95", "F 4.07 -1.11 14.81", "C 3.21 -2.86 16.18", "F 2.05 -3.24 16.80", "F 3.67 -3.91 15.45", "C 4.27 -2.53 17.29", "F 5.51 -2.50 16.71", "F 4.01 -1.30 17.82", "C 4.29 -3.57 18.46", "F 4.26 -4.83 17.95", "F 3.19 -3.37 19.24", "C 5.54 -3.48 19.40", "F 5.71 -2.22 19.86", "F 5.35 -4.31 20.45", "F 6.66 -3.87 18.75", "H -1.17 -0.84 9.76", "H -1.92 0.02 11.15", "H 0.33 0.99 11.76", "H 1.08 0.19 10.36", "S -7.64 0.26 9.44", "C -6.39 1.03 10.57", "C -5.84 -0.07 11.48", "C -4.89 0.51 12.51", "F -5.52 1.49 13.25", "F -3.81 1.12 11.89", "C -4.35 -0.57 13.50", "F -3.70 -1.53 12.75", "F -5.45 -1.15 14.09", "C -3.37 -0.08 14.63", "F -2.27 0.45 14.03", "F -4.00 0.90 15.35", "C -2.90 -1.21 15.62", "F -2.21 -2.13 14.90", "F -4.01 -1.80 16.16", "C -1.99 -0.71 16.81", "F -0.88 -0.11 16.29", "F -2.70 0.21 17.53", "C -1.52 -1.86 17.77", "F -2.63 -2.43 18.35", "F -0.87 -2.80 17.04", "C -0.56 -1.39 18.92", "F -1.09 -0.32 19.57", "F 0.63 -1.04 18.38", "C -0.29 -2.50 20.00", "F 0.11 -3.65 19.43", "F 0.70 -2.05 20.82", "F -1.39 -2.73 20.75", "H -6.93 1.80 11.13", "H -5.59 1.51 9.97", "H -5.29 -0.82 10.89", "H -6.65 -0.58 12.01"]}, "run_times": ["rev-vdW-DF2 relaxation of a molecule in VASP, with the learned potential PET-MAD-S choosing the steps, 2 runs (33 atoms): 560 to 885 s each on 32 vCPUs (AMD EPYC).", "single points of a molecule in VASP, in rev-vdW-DF2, optB88-vdW, BEEF-vdW (33 atoms): 979 s on 32 vCPUs (AMD EPYC).", "single points of a molecule in VASP, in r²SCAN+rVV10 (33 atoms): 434 s on 32 vCPUs (AMD EPYC).", "rev-vdW-DF2 relaxation of a molecule in VASP, with the learned potential PET-MAD-S choosing the steps (2 atoms): 160 s on 8 vCPUs (AMD EPYC).", "single points of a molecule in VASP, in rev-vdW-DF2, optB88-vdW, BEEF-vdW (2 atoms): 206 s on 8 vCPUs (AMD EPYC).", "single points of a molecule in VASP, in r²SCAN+rVV10 (2 atoms): 183 s on 8 vCPUs (AMD EPYC).", "search over packings with the learned potential PET-MAD-S and D3 (104 atoms): 682 s on 32 vCPUs (AMD EPYC).", "rev-vdW-DF2 relaxation in VASP, with the learned potential PET-MAD-S choosing the steps, 9 runs (56 to 104 atoms): 2,303 to 10,721 s each on 32 vCPUs (AMD EPYC, Intel Xeon).", "rev-vdW-DF2 relaxation in VASP, with the learned potential PET-MAD-S choosing the steps, 7 runs (24 to 40 atoms): 1,317 to 3,642 s each on 16 vCPUs (AMD EPYC, Intel Xeon).", "single points in VASP, in rev-vdW-DF2, optB88-vdW, BEEF-vdW, 3 runs (56 to 104 atoms): 3,890 to 12,533 s each on 32 vCPUs (AMD EPYC).", "single points in VASP, with no result as it ran out of memory: 5,026 s on 32 vCPUs (Intel Xeon).", "single points in VASP, in r²SCAN+rVV10 (104 atoms): 13,891 s on 60 vCPUs (AMD EPYC).", "single points in VASP, in rev-vdW-DF2, with spin, 3 runs (56 to 104 atoms): 1,320 to 3,745 s each on 32 vCPUs (AMD EPYC).", "single points in VASP, in rev-vdW-DF2, optB88-vdW, BEEF-vdW, 3 runs (24 to 40 atoms): 5,047 to 7,805 s each on 16 vCPUs (AMD EPYC, Intel Xeon).", "single points in VASP, in r²SCAN+rVV10, 5 runs (24 to 60 atoms): 6,478 to 16,579 s each on 32 vCPUs (AMD EPYC, Intel Xeon).", "search over packings with the learned potential PET-MAD-S and D3, 2 runs (56 to 60 atoms): 309 to 360 s each on 16 vCPUs (AMD EPYC)."]}